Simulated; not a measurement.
{"property": "how strain changes a point defect's energies", "host": "crystalline InGaZnO4 with Ga and Zn ordered", "formula": "InGaZnO4", "defect": "F on a site of O paired with N on a site of O", "symbol": "F_O–N_O", "method": "Plane-wave PAW DFT, in a supercell of 168 sites with one k-point away from Γ, Gaussian smearing of 0.01 eV and no symmetry, at 0 K and without vibrations, dispersion or spin–orbit coupling. Each charge starts from its own lowest site, structure and spin, which a search of many sites, rebonded shapes and random moves had found in r²SCAN and HSE06, without strain and with an older build. HSE06 relaxed the atoms to 0.005 eV/Å without strain, and to 0.01 at each strain of the series. DD-r²SCAN and r²SCAN each moved the atoms again, without strain. Each method has its own lattice and elastic constants, and its cutoff's middle is 510 eV in HSE06, 570 eV in DD-r²SCAN and 570 eV in r²SCAN. DD-r²SCAN is a dielectric-dependent global hybrid on r²SCAN, whose 24.7% of exact exchange is the inverse of r²SCAN's optical permittivity. Each relaxed cell was searched for lower electronic states, with an open shell's net spin held. A strained one starts from the unstrained structure and magnetic order, so another form may come lower under strain. Dipoles come from the stress less the perfect supercell's, averaged over the defect's own symmetry. Charged formation energies have Kumagai and Oba's correction, with r²SCAN's static permittivity and its slope in the strain. Their dipoles take the band edge's own slope, in place of the program's estimated offset.", "known_error": "Against measurements, and as a share of their mean size, HSE06 missed the volumes of 12 dopants in Si, Ge, GaAs and diamond by 20% on average, the pressure shifts of 16 levels in Si, Ge, GaAs and InP by 19%, and the traceless dipoles of 6 defects in Si and diamond by 26%, with every clear sign right. Most of those levels' shifts are largely the band's own. No other host was checked, and so no oxide or nitride.", "definitions": "Strain and stress are positive in tension. The conventional cell's a lies along x and its b in the plane of x and y, and tensors are listed as xx, yy, zz, yz, xz and xy. The elastic dipole is minus the formation energy's slope in the strain, with the atoms' chemical potentials fixed. The relaxation volume is that energy's slope in the pressure, where 1 Å³ is 6.24 meV/GPa. It's the crystal's change of volume at a fixed number of sites. An atom's listed neighbours are only its nearest, and may leave out bonds that are over about a tenth longer. A charged defect's values depend on where its electrons go, and have the Fermi level tied to the valence band's top unless they name the conduction band. Where a strain splits either edge, dipoles and slopes take its mean, while the series takes the highest valence state and the lowest conduction one. Under biaxial strain the crystal is a film on the named plane with a free face, and under uniaxial stress a bar along the named direction with free sides, both by linear elasticity. The values hold only for the printed form and its copies under the host's symmetry. Any form on an unlike site or along an unlike bond wasn't strained, though it can lie close in energy and have slopes of the other sign.", "notes": ["At the charge +3: In the search this pair lay above its separated parts at every Fermi level, so it isn't bound, and would last only while they can't move.", "By the search it can also take the charge +4, at which it wasn't strained.", "All the methods share a supercell and k-point that needn't have the host's symmetry. Where an unpaired electron has nearly equal orbitals to choose from, that can pick one or turn the dipole."], "host_crystal": {"space_group": "P2/m", "a_b_c_Å": {"HSE06": [5.751, 3.292, 8.862], "DD-r²SCAN": [5.718, 3.272, 8.774], "r²SCAN": [5.758, 3.296, 8.828]}, "β_in_HSE06_degrees": 103.1, "volume_per_atom_Å3": {"HSE06": 11.67, "DD-r²SCAN": 11.42, "r²SCAN": 11.65}, "bulk_modulus_GPa": {"HSE06": 171, "DD-r²SCAN": 189, "r²SCAN": 176}, "elastic_constants_in_HSE06_GPa": {"C11": 278, "C12": 146, "C13": 133, "C15": 8, "C22": 283, "C23": 132, "C25": -10, "C33": 206, "C35": 2, "C44": 73, "C46": -11, "C55": 71, "C66": 66}, "band_gap_eV": {"HSE06": 3.03, "DD-r²SCAN": 4.2, "r²SCAN": 1.79}, "gap_under_pressure_meV_per_GPa": {"HSE06": 23.1, "DD-r²SCAN": 23.0, "r²SCAN": 19.7}, "dipole_to_add_per_unit_charge_for_the_conduction_band_in_HSE06_eV": [6.1, 8.3, 1.0, 0.0, 0.0, 0.0]}, "states": [{"charge": 3, "net_spin_μB": 1, "structure_in_HSE06": {"point_group_within_0.04_Å": "1", "in_words": "One F has 1 Ga at 1.96 Å and 2 Zn at 2.09 to 2.13 Å, and lies 0.27 Å from a site of O, which in the perfect crystal has 4 neighbours at a mean 2.00 Å. One N has 1 O at 1.34 Å, 1 Ga at 1.91 Å and 1 Ga at 2.09 Å, and lies 0.66 Å from a site of O, which in the perfect crystal has 4 neighbours at a mean 2.04 Å. The host's other largest moves are O by 0.97 Å, Ga by 0.54 Å and In by 0.30 Å. The largest moments, in μB, are 0.42 on N and 0.39 on O.", "nearest_atoms_Å": ["F -1.64 0.98 0.18", "N 1.65 -0.98 -0.18", "O 1.91 -1.55 -1.36", "Ga 2.39 -2.55 0.62", "Ga -3.60 0.99 0.13", "Zn -0.56 -0.80 -0.01", "Ga 2.33 0.99 -0.01", "Zn -0.51 2.77 0.01", "In 1.26 -0.51 -3.18"]}, "Bader_charges_and_volumes_in_HSE06": "F -0.81 e and 11.9 Å³; N -0.63 e and 11.5 Å³; the perfect host's Ga +1.99 e and 8.0 Å³; the perfect host's In +1.98 e and 11.6 Å³; the perfect host's O -1.33 e and 13.1 Å³; the perfect host's Zn +1.35 e and 9.8 Å³", "elastic_dipole_eV": {"HSE06": [16.0, 10.3, 28.8, -5.0, 2.9, -0.9], "DD-r²SCAN": [16.4, 10.7, 29.4, -5.5, 2.7, -1.0], "r²SCAN": [15.9, 11.0, 28.9, -5.2, 2.0, -0.9]}, "relaxation_volume_Å3": {"HSE06": 20.0, "DD-r²SCAN": 18.1, "r²SCAN": 18.9}, "relaxation_volume_with_the_Fermi_level_at_the_conduction_band_Å3": {"HSE06": 31.1, "DD-r²SCAN": 29.2, "r²SCAN": 28.4}, "slopes_of_the_formation_energy": {"meV_per_%_of_biaxial_strain": {"(0 0 1)": {"HSE06": 107, "DD-r²SCAN": 90, "r²SCAN": 85}}, "meV_per_%_of_strain_under_uniaxial_stress": {"[1 0 0]": {"HSE06": 5, "DD-r²SCAN": -4, "r²SCAN": -1}}}}, {"charge": 1, "net_spin_μB": 1, "structure_in_HSE06": {"point_group_within_0.04_Å": "m", "in_words": "One F has 1 Zn at 2.22 Å and 3 In at 2.29 to 2.30 Å, and lies on a site of O, which in the perfect crystal has 4 neighbours at a mean 2.12 Å. One N has 2 Ga at 1.92 Å and 1 Zn at 1.95 Å, and lies on a site of O, which in the perfect crystal has 4 neighbours at a mean 2.04 Å. The largest moments, in μB, are 0.76 on N.", "nearest_atoms_Å": ["N 0.95 0.00 1.07", "F -0.96 0.00 -1.07", "Ga 1.89 1.67 0.93", "Ga 1.89 -1.67 0.94", "Zn -1.00 0.00 1.15", "In -1.98 -1.72 -2.18", "In -1.99 1.73 -2.19", "In 1.02 0.00 -2.24"]}, "Bader_charges_and_volumes_in_HSE06": "F -0.82 e and 12.4 Å³; N -1.19 e and 14.1 Å³", "elastic_dipole_eV": {"HSE06": [4.6, 3.8, 10.3, 0.0, -0.8, 0.0], "DD-r²SCAN": [4.9, 4.1, 10.5, 0.0, -0.9, 0.0], "r²SCAN": [4.7, 3.9, 10.0, 0.0, -0.9, 0.0]}, "relaxation_volume_Å3": {"HSE06": 7.0, "DD-r²SCAN": 6.3, "r²SCAN": 6.4}, "relaxation_volume_with_the_Fermi_level_at_the_conduction_band_Å3": {"HSE06": 10.7, "DD-r²SCAN": 10.0, "r²SCAN": 9.5}, "slopes_of_the_formation_energy": {"meV_per_%_of_biaxial_strain": {"(0 0 1)": {"HSE06": 50, "DD-r²SCAN": 40, "r²SCAN": 38}}, "meV_per_%_of_strain_under_uniaxial_stress": {"[1 0 0]": {"HSE06": 10, "DD-r²SCAN": 6, "r²SCAN": 6}}}}, {"charge": 0, "net_spin_μB": 0, "structure_in_HSE06": {"point_group_within_0.1_Å": "1", "in_words": "One F has 1 Ga at 1.91 Å, 1 Zn at 2.06 Å and 1 Zn at 2.23 Å, and lies 0.37 Å from a site of O, which in the perfect crystal has 4 neighbours at a mean 2.00 Å. One N has 2 Ga at 1.86 to 1.90 Å and 2 Zn at 1.97 to 2.03 Å, and lies 0.23 Å from a site of O, which in the perfect crystal has 4 neighbours at a mean 2.04 Å.", "nearest_atoms_Å": ["N 0.51 -0.86 1.04", "F -0.50 0.86 -1.05", "Ga -0.36 0.69 1.60", "Ga -0.37 -2.49 1.48", "Ga -2.41 0.76 -1.04", "Zn 2.41 -0.90 1.54", "Zn 0.68 -1.03 -0.98", "Zn 0.69 2.54 -1.10"]}, "Bader_charges_and_volumes_in_HSE06": "F -0.82 e and 11.8 Å³; N -1.62 e and 14.4 Å³", "elastic_dipole_eV": {"HSE06": [5.2, 3.2, 2.2, 0.2, 0.9, -0.3], "DD-r²SCAN": [5.2, 3.2, 2.5, 0.2, 1.0, -0.4], "r²SCAN": [4.8, 2.9, 2.3, 0.2, 0.9, -0.4]}, "relaxation_volume_Å3": {"HSE06": 3.0, "DD-r²SCAN": 2.9, "r²SCAN": 2.8}, "slopes_of_the_formation_energy": {"meV_per_%_of_biaxial_strain": {"(0 0 1)": {"HSE06": -55, "DD-r²SCAN": -53, "r²SCAN": -50}}, "meV_per_%_of_strain_under_uniaxial_stress": {"[1 0 0]": {"HSE06": -31, "DD-r²SCAN": -29, "r²SCAN": -28}}}}], "levels": [{"transition": "(+3/+1)", "notes": ["These charges' lowest forms are different centres, on unlike sites, along unlike axes or with their parts exchanged. So this level and its shifts hold only if the defect can move from one to the other.", "In r²SCAN it lies outside the gap."], "above_the_valence_band_eV": {"HSE06": 0.53, "DD-r²SCAN": 0.85, "r²SCAN": -0.54}, "growth_of_its_distance_from_the_valence_band_meV_per_GPa": {"HSE06": -41, "DD-r²SCAN": -37, "r²SCAN": -39}, "growth_of_its_distance_from_the_conduction_band_meV_per_GPa": {"HSE06": 64, "DD-r²SCAN": 60, "r²SCAN": 59}}, {"transition": "(+1/0)", "notes": ["These charges' lowest forms are different centres, on unlike sites, along unlike axes or with their parts exchanged. So this level and its shifts hold only if the defect can move from one to the other."], "above_the_valence_band_eV": {"HSE06": 1.59, "DD-r²SCAN": 2.21, "r²SCAN": 0.67}, "growth_of_its_distance_from_the_valence_band_meV_per_GPa": {"HSE06": -25, "DD-r²SCAN": -22, "r²SCAN": -22}, "growth_of_its_distance_from_the_conduction_band_meV_per_GPa": {"HSE06": 48, "DD-r²SCAN": 45, "r²SCAN": 42}}], "agreement_of_the_methods": "Each of the defect's volumes and slopes has 3 methods. Of the 14 that aren't close to zero, they agree on every sign, and their range is a median 10% of the largest size. They agree on the order of the charges' volumes.", "series_in_HSE06": {"hydrostatic_pressure": {"volume_change_%": [-1.5, 0.0, 1.5], "pressure_GPa": [2.68, 0.0, -2.45], "band_gap_eV": [3.092, 3.032, 2.974], "charge_+3": {"change_in_formation_energy_meV": [306, 0, -309], "the_same_at_the_conduction_band_meV": [485, 0, -485], "mean_distance_from_F_to_its_1_nearest_Ga_Å": [1.95, 1.956, 1.961], "mean_distance_from_N_to_its_1_nearest_O_Å": [1.338, 1.337, 1.336]}, "charge_+1": {"change_in_formation_energy_meV": [110, 0, -113], "the_same_at_the_conduction_band_meV": [170, 0, -172], "mean_distance_from_F_to_its_1_nearest_Zn_Å": [2.186, 2.221, 2.263], "mean_distance_from_N_to_its_2_nearest_Ga_Å": [1.909, 1.917, 1.925]}, "charge_0": {"change_in_formation_energy_meV": [47, 0, -47], "mean_distance_from_F_to_its_1_nearest_Ga_Å": [1.906, 1.911, 1.915], "mean_distance_from_N_to_its_2_nearest_Ga_Å": [1.873, 1.882, 1.891]}, "(+3/+1)_between_different_centres_above_the_valence_band_eV": [0.436, 0.534, 0.632], "(+1/0)_between_different_centres_above_the_valence_band_eV": [1.531, 1.594, 1.659]}, "biaxial_strain_on_(0 0 1)": {"strain_%": [-2.0, -1.0, 0.0, 1.0, 2.0], "stress_GPa": [-5.47, -2.64, 0.0, 2.47, 4.77], "volume_change_per_unit_strain": 0.71, "band_gap_eV": [3.303, 3.166, 3.032, 2.904, 2.783], "rise_of_the_valence_top_beyond_its_mean_slope_meV": [0, 0, 0, -1, -5], "charge_+3": {"change_in_formation_energy_meV": [-228, -101, 0, 81, 143], "the_same_at_the_conduction_band_meV": [584, 299, 0, -304, -606], "mean_distance_from_F_to_its_1_nearest_Ga_Å": [1.937, 1.946, 1.956, 1.966, 1.978], "mean_distance_from_N_to_its_1_nearest_O_Å": [1.332, 1.334, 1.337, 1.34, 1.342]}, "charge_+1": {"change_in_formation_energy_meV": [-94, -48, 0, 53, 108], "the_same_at_the_conduction_band_meV": [176, 85, 0, -75, -142], "mean_distance_from_F_to_its_1_nearest_Zn_Å": [2.333, 2.269, 2.221, 2.185, 2.152], "mean_distance_from_N_to_its_2_nearest_Ga_Å": [1.892, 1.905, 1.917, 1.929, 1.942]}, "charge_0": {"change_in_formation_energy_meV": [128, 60, 0, -52, -97], "mean_distance_from_F_to_its_1_nearest_Ga_Å": [1.892, 1.902, 1.911, 1.92, 1.93], "mean_distance_from_N_to_its_2_nearest_Ga_Å": [1.864, 1.873, 1.882, 1.891, 1.9]}, "(+3/+1)_between_different_centres_above_the_valence_band_eV": [0.601, 0.561, 0.534, 0.52, 0.517], "(+1/0)_between_different_centres_above_the_valence_band_eV": [1.815, 1.702, 1.594, 1.489, 1.389]}, "uniaxial_stress_along_[1 0 0]": {"strain_%": [-1.0, 0.0, 1.0], "stress_GPa": [-1.73, 0.0, 1.7], "volume_change_per_unit_strain": 0.24, "band_gap_eV": [3.063, 3.032, 3.002], "charge_+3": {"change_in_formation_energy_meV": [-5, 0, -2], "the_same_at_the_conduction_band_meV": [86, 0, -93], "mean_distance_from_F_to_its_1_nearest_Ga_Å": [1.951, 1.956, 1.962], "mean_distance_from_N_to_its_1_nearest_O_Å": [1.336, 1.337, 1.338]}, "charge_+1": {"change_in_formation_energy_meV": [-11, 0, 12], "the_same_at_the_conduction_band_meV": [20, 0, -19], "mean_distance_from_F_to_its_1_nearest_Zn_Å": [2.234, 2.221, 2.209], "mean_distance_from_N_to_its_2_nearest_Ga_Å": [1.914, 1.917, 1.92]}, "charge_0": {"change_in_formation_energy_meV": [31, 0, -30], "mean_distance_from_F_to_its_1_nearest_Ga_Å": [1.907, 1.911, 1.915], "mean_distance_from_N_to_its_2_nearest_Ga_Å": [1.88, 1.882, 1.883]}, "(+3/+1)_between_different_centres_above_the_valence_band_eV": [0.531, 0.534, 0.541], "(+1/0)_between_different_centres_above_the_valence_band_eV": [1.635, 1.594, 1.551]}}, "run_times": ["HSE06 relaxation and search for lower states of the perfect supercell, in the DFT code (168 atoms): 39 s on one H100.", "HSE06 relaxation and search for lower states, in the DFT code, 3 runs (168 atoms): 35 to 41 s each on one H200.", "HSE06 relaxations and searches for lower states under strain of the perfect supercell, in the DFT code, 3 runs (168 atoms): 62 to 110 s each on one H200.", "HSE06 relaxations and searches for lower states under strain, in the DFT code, 3 runs (168 atoms): 216 to 241 s each on one H200.", "DD-r²SCAN relaxation and search for lower states of the perfect supercell, in the DFT code (168 atoms): 48 s on one H200.", "DD-r²SCAN relaxation and search for lower states, in the DFT code, 3 runs (168 atoms): 44 to 61 s each on one H200.", "r²SCAN relaxation and search for lower states of the perfect supercell, in the DFT code (168 atoms): 88 s on 16 vCPUs (AMD EPYC).", "r²SCAN relaxation and search for lower states, in the DFT code, 3 runs (168 atoms): 92 to 146 s each on 16 vCPUs (AMD EPYC)."]}